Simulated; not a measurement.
{"formula": "Cd(NO3)(OH)", "space_group": "P2_1/c", "property": "effective masses", "method": {"name": "r²SCAN without spin–orbit coupling or phonons, as the bare bands' conductivity masses, averaged over each edge's carriers at 300 K", "program": "The DFT code and BoltzTraP2 26.3.1", "known_error": "We have no test on bands as narrow as its holes', whose masses depend strongly on the functional, and whose real carriers often hop as small polarons, while in our tests the electrons' masses of 12 semiconductors were 8% off HSE06's."}, "notes": ["A carrier's mass is the harmonic mean over directions.", "The distance to the next band is the least at one k-point, among the states within 0.1 eV of the edge.", "Coordinates of k are in the reciprocal axes of the conventional cell.", "The remaining notes are on the crystal's structure and ground state.", "The gap in r²SCAN is typically 20 to 30% too narrow, by our tests."], "values": {"electron_mass_mₑ": 1.6, "electron_masses_by_direction_mₑ": {"at 4° from the normal to the bc plane": 0.81, "at 4° from c": 3.1, "along b": 3.5}, "electron_density_of_states_mass_mₑ": 1.7, "effective_density_of_conduction_states_at_300_K_per_cm3": 5.4e+19, "conduction_bottom_at": "Γ", "distance_to_the_next_conduction_band_eV": 0.18, "hole_mass_mₑ": 14, "hole_masses_by_direction_mₑ": {"along b": 7.8, "at 15° from the normal to the bc plane": 19, "at 15° from c": 30}, "hole_density_of_states_mass_mₑ": 24, "effective_density_of_valence_states_at_300_K_per_cm3": 2.9e+21, "valence_top_at": "near k = (0.33, 0.39, −0.39)", "distance_to_the_next_valence_band_eV": 0.0}, "structure": {"cell": {"a": 6.289, "b": 7.104, "c": 7.632, "beta": 113.18}, "sites": [["Cd", "4e", -0.0024, 0.1866, 0.1425], ["N", "4e", 0.4233, 0.643, 0.105], ["H", "4e", 0.2563, 0.1276, 0.9366], ["O", "4e", 0.088, 0.1236, 0.8864], ["O", "4e", 0.2305, 0.5738, 0.0845], ["O", "4e", 0.3949, 0.0692, 0.2835], ["O", "4e", 0.4265, 0.7141, 0.5089]], "relaxed_in": "r²SCAN", "starting_structure": "a guess, made by putting other elements into another crystal's structure, and relaxing or resizing it with learned potentials"}, "ground_state": {"method": "r²SCAN", "program": "dft", "energy_above_hull_meV_per_atom": 0, "magnetic_order": "none"}, "run_times": {"this_property": ["r²SCAN single point with band energies, 5 runs (28 atoms, 36 k-points): from 9 s (bands at 261 k-points) to 27 s (bands at 320 k-points) on 16 vCPUs, summing to 86 s.", "r²SCAN single point with band energies (28 atoms, 36 k-points, bands at 1 k-point): 16 s on 4 vCPUs (Intel Xeon).", "BoltzTraP2, band interpolation and Boltzmann transport (28 atoms, 8 bands, 571 irreducible k-points): 4 s on 4 vCPUs (AMD EPYC).", "Together these used 24 vCPU-minutes."]}}